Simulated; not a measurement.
{"material": "P-62m CaP(10-10) on P-3m1 Ho₂O₂Se(01-11)", "family": "junctions of semiconductors and insulators", "design": {"substrate": "Ho2O2Se", "film": "CaP", "fit": 1}, "method": "One abrupt interface between two stoichiometric slabs in vacuum, at 0 K, with the film strained to the substrate. Each crystal was relaxed beforehand in r²SCAN+rVV10 in VASP. The learned potential PET-MAD ranked its faces and endings, and with D3 chose the arrangement, and but for a ferromagnet set the film's thinning and inner displacements and each slab's far face, which DFT holds as they are. r²SCAN+rVV10 in our DFT code (PAW, 480 eV, dipole correction) relaxed up to 6 Å on each side of the interface, and the same atoms of each slab alone, for up to three pairs of endings. The values are those of the pair with the highest work of separation less what its two cuts cost in the potential. Band edges are those of the unstrained bulk crystals in HSE06, plus any spin–orbit shift from r²SCAN in VASP, lined up by the atoms' potentials in each slab's middle, and followed to the interface along any field there.", "check_against_measurements": {"summary": "The valence offsets were compared with published measurements on 103 pairs, whatever face was measured, and the conduction offsets on 40, many of them derived from measured gaps. They were 0.91 and 0.93 eV off (root mean square). Half of the valence offsets were within 0.38 eV, but 19 missed by over 1 eV, and the worst by 3.9 eV. Sorted afterwards, those with a face that is said to be made neutral by a partly filled plane, or with a warning of a field, did no better than predicting no change, and those with a gap of over 6 eV were about 1.2 eV off. The work and the dipole are unchecked. About a fifth of the library was added after this comparison: most of its magnets, ordered alloys and semimetals, every crystal of over 24 atoms, and those with Pr, Nd or a noble gas.", "properties": {"valence offset": {"bar": "missed, with a mean error in a change of 0.92 eV, against a bar of 0.35 and 1.76 for predicting no change", "least_change_taken_as_resolved": "0.95 eV"}, "conduction offset": {"bar": "missed, with a mean error in a change of 0.70 eV, against a bar of 0.35 and 1.42 for predicting no change", "least_change_taken_as_resolved": "0.95 eV"}}}, "known_limit": "Where our DFT code holds a lanthanide's 4f shell in the core, it uses pslibrary's PAW files with an added f projector. That projector was set by agreement with VASP, so a repeat in VASP isn't wholly independent.", "warnings": ["The 4f electrons of Ho are held in the core, as for a trivalent atom.", "Nothing tests whether the two crystals would react, or whether this interface could be grown. Other faces, endings or oxygen contents can give very different values."], "caution": "Some of these results are doubtful; see the notes after them.", "substrate": {"formula": "Ho2O2Se", "space_group": "P-3m1", "lattice_lengths_A": [3.79, 3.79, 6.744], "face": "(01-11)", "cells_in_the_ending": 1, "outer_planes_before_relaxing": "O, Ho₂Se at 0.9 Å, O at 1.7 Å, O at 3.0 Å", "hse06_gap_eV": 2.96, "spin_orbit_coupling_included": true, "bare_ionisation_energy_eV": 5.27, "bare_electron_affinity_eV": 2.31}, "film": {"formula": "CaP", "space_group": "P-62m", "lattice_lengths_A": [7.626, 7.626, 5.704], "face": "(10-10)", "cells_in_the_ending": 1, "outer_planes_before_relaxing": "CaP₂, Ca at 0.3 Å, Ca₂P₂ at 2.4 Å", "hse06_gap_eV": 1.03, "spin_orbit_coupling_included": false, "bare_ionisation_energy_eV": 3.34, "bare_electron_affinity_eV": 2.32}, "fit": "2 cells of CaP(10-10) on 3 of Ho₂O₂Se(01-11), with [1-21-3] along [10-1-1], in 85.3 Å² and 201 atoms; the film is strained by −0.3% and −1.7% in the plane and +0.9% along its normal", "values": {"valence_offset_eV": 1.38, "conduction_offset_eV": -0.56, "work_of_separation_J_per_m2": 1.2, "shortest_distance_across_A": 2.31, "interface_dipole_eV": -0.55, "alignment": "straddling (type I), with the lower conduction edge in CaP and the higher valence edge in CaP"}, "standard_errors": {}, "definitions": {"valence_offset_eV": "The film's valence edge less the substrate's.", "conduction_offset_eV": "The film's conduction edge less the substrate's.", "work_of_separation_J_per_m2": "The energy to part the interface into two relaxed slabs, with the film still strained.", "shortest_distance_across_A": "The shortest distance between an atom of the substrate and one of the film.", "interface_dipole_eV": "How far joining raises the film's levels against the substrate's, from where a common vacuum level puts them."}, "search": ["the learned potential PET-MAD, with D3's dispersion, relaxed 32 placings, and has a work of separation of 1.24 J/m² for this one", "Ho₂O₂Se ends, before relaxing and in one cell of its face, in O, Ho₂Se at 0.9 Å, O at 1.7 Å, O at 3.0 Å", "CaP ends, before relaxing and in one cell of its face, in CaP₂, Ca at 0.3 Å, Ca₂P₂ at 2.4 Å", "the potential has no spin, and was given Y in place of Ho"], "other_endings": [], "bonding": "shortest distance across 2.31 Å (Ca–O, the film's atom first); contacts within 1.17 times their covalent radii and 0.7 Å of both atoms' shortest: Ca–O 2.3 per nm² at 2.31–2.32 Å, Ca–Se 3.5 per nm² at 2.82–3.15 Å, P–Ho 7.0 per nm² at 2.86–3.49 Å, Ca–Ho 2.3 per nm² at 3.56–3.60 Å", "structure": {"cell_A": [[5.684, 7.5, 0.0], [-5.684, 7.5, 0.0], [0.0, 0.0, 60.48]], "symbols": "O Ho Se Ho O O Ho Se Ho O O Ho Se Ho O O Ho Se Ho O O Ho Se Ho O O Ho Se Ho O O Ho Se Ho O O Ho Se Ho O O Ho Se Ho O O Ho Se Ho O O Ho Se Ho O O Ho Se Ho O O Ho Se Ho O O Ho Se Ho O O Ho Se Ho O O Ho Se Ho O O Ho Se Ho O O Ho Se Ho O O Ho Se Ho O O Ho Se Ho O O Ho Se Ho O Ca P P Ca Ca Ca P P Ca P P Ca Ca P P Ca Ca Ca P P Ca P P Ca Ca P P Ca Ca Ca P P Ca P P Ca Ca P P Ca Ca Ca P P Ca P P Ca Ca P P Ca Ca Ca P P Ca P P Ca Ca P P Ca Ca Ca P P Ca P P Ca Ca P P Ca Ca Ca P P Ca P P Ca Ca P P Ca Ca Ca P P Ca P P Ca", "substrate_atoms": 105, "positions_from_the_learned_potential_A": [[-0.0, 11.94, 7.36], [1.89, 10.95, 7.96], [0.0, 8.6, 7.83], [-0.0, 13.9, 8.32], [-3.79, 5.45, 9.06], [1.9, 10.41, 10.15], [0.0, 9.42, 10.89], [0.0, 14.69, 11.09], [1.9, 12.43, 11.22], [0.0, 11.44, 11.93], [-0.0, 8.97, 13.18], [1.89, 7.99, 13.92], [-3.79, 5.74, 14.04], [-0.0, 11.0, 14.16], [1.89, 10.02, 14.9], [1.89, 7.54, 16.13], [-3.79, 6.55, 16.87], [0.0, 11.81, 16.99], [1.89, 9.56, 17.12], [0.0, 8.58, 17.85], [-3.79, 6.1, 19.08], [0.0, 12.62, 19.82], [1.89, 10.37, 19.94], [-0.0, 8.13, 20.07], [0.0, 14.64, 20.8], [0.0, 12.15, 22.04], [1.89, 11.14, 22.77], [0.0, 8.92, 23.01], [0.0, 14.22, 22.99], [-3.78, 5.73, 23.71], [1.87, 10.75, 25.04], [-0.0, 9.93, 26.03], [-1.86, 7.49, 26.12], [-3.81, 5.33, 25.84], [0.0, 12.06, 26.69], [1.89, 4.44, 7.36], [-1.9, 10.95, 7.96], [-3.79, 8.6, 7.83], [1.89, 6.4, 8.32], [3.79, 5.45, 9.06], [-1.89, 10.41, 10.15], [-3.79, 9.42, 10.89], [1.9, 7.19, 11.09], [-1.89, 12.43, 11.22], [1.9, 3.94, 11.93], [-3.79, 8.97, 13.18], [-1.89, 7.99, 13.92], [3.79, 5.74, 14.04], [1.89, 3.5, 14.16], [-1.89, 10.02, 14.9], [-1.89, 7.54, 16.13], [3.79, 6.55, 16.87], [1.89, 4.31, 16.99], [-1.89, 9.56, 17.12], [-3.79, 8.58, 17.85], [3.79, 6.1, 19.08], [1.89, 5.12, 19.82], [-1.89, 10.37, 19.94], [-3.79, 8.13, 20.07], [1.89, 7.14, 20.8], [1.88, 4.65, 22.05], [-1.89, 11.14, 22.77], [-3.78, 8.93, 23.0], [1.88, 6.71, 23.02], [3.79, 5.73, 23.71], [-1.87, 10.75, 25.04], [-3.73, 9.83, 25.98], [-0.0, 0.07, 25.88], [3.81, 5.33, 25.84], [1.96, 4.46, 26.75], [-1.9, 4.44, 7.36], [-0.0, 3.45, 7.96], [3.79, 8.6, 7.83], [-1.9, 6.4, 8.32], [0.0, 5.45, 9.06], [0.0, 2.91, 10.15], [3.79, 9.42, 10.89], [-1.89, 7.19, 11.09], [0.0, 4.93, 11.22], [-1.89, 3.94, 11.93], [3.79, 8.97, 13.18], [0.0, 0.49, 13.92], [0.0, 5.74, 14.04], [-1.89, 3.5, 14.16], [0.0, 2.52, 14.9], [-0.0, 0.04, 16.13], [0.0, 6.55, 16.87], [-1.89, 4.31, 16.99], [-0.0, 2.06, 17.12], [3.79, 8.58, 17.85], [-0.0, 6.1, 19.08], [-1.89, 5.12, 19.82], [0.0, 2.87, 19.94], [3.79, 8.13, 20.07], [-1.89, 7.14, 20.8], [-1.88, 4.65, 22.05], [-0.0, 3.63, 22.8], [3.77, 8.93, 23.0], [-1.88, 6.71, 23.03], [0.0, 5.69, 23.78], [-0.0, 3.21, 25.1], [3.73, 9.83, 25.98], [1.86, 7.48, 26.12], [0.0, 5.23, 25.92], [-1.96, 4.46, 26.75], [0.02, 11.2, 53.12], [3.96, 5.8, 53.09], [-3.94, 5.81, 53.09], [2.86, 8.28, 52.84], [-2.83, 4.42, 50.86], [0.02, 6.87, 50.92], [-1.11, 9.59, 50.96], [1.14, 9.59, 50.96], [2.86, 8.45, 48.84], [-1.67, 5.86, 48.69], [1.7, 5.85, 48.69], [0.02, 10.94, 48.54], [0.02, 7.19, 46.63], [-1.67, 9.6, 46.48], [1.7, 9.6, 46.47], [-2.83, 4.72, 46.31], [2.86, 8.19, 44.25], [0.02, 10.67, 44.25], [-1.11, 13.36, 44.25], [1.14, 13.36, 44.25], [-2.83, 4.72, 42.19], [-1.67, 9.61, 42.03], [1.7, 9.6, 42.02], [0.02, 7.19, 41.87], [0.02, 10.94, 39.96], [4.01, 5.85, 39.81], [-3.98, 5.85, 39.81], [2.86, 8.47, 39.65], [-2.83, 4.44, 37.59], [0.02, 6.92, 37.59], [-1.11, 9.61, 37.59], [1.14, 9.61, 37.59], [2.86, 8.47, 35.53], [-1.67, 5.86, 35.37], [1.7, 5.85, 35.36], [0.02, 10.94, 35.21], [0.01, 7.19, 33.33], [-1.67, 9.61, 33.18], [1.7, 9.61, 33.19], [-2.83, 4.71, 32.99], [2.84, 8.18, 31.0], [0.01, 10.7, 30.95], [-1.1, 5.87, 30.92], [1.13, 5.87, 30.92], [-2.64, 4.59, 28.93], [-1.7, 9.7, 28.79], [1.72, 9.71, 28.79], [0.01, 7.49, 28.68], [0.02, 3.7, 53.12], [-1.72, 5.8, 53.09], [1.75, 5.81, 53.09], [-2.83, 8.28, 52.84], [2.86, 4.42, 50.86], [0.02, 14.38, 50.92], [-1.11, 2.09, 50.96], [1.14, 2.09, 50.96], [-2.83, 8.45, 48.84], [4.01, 5.86, 48.69], [-3.98, 5.85, 48.69], [0.02, 3.44, 48.54], [0.02, 14.69, 46.63], [4.01, 9.6, 46.48], [-3.98, 9.6, 46.47], [2.86, 4.72, 46.31], [-2.83, 8.19, 44.25], [0.02, 3.17, 44.25], [-1.11, 5.86, 44.25], [1.14, 5.86, 44.25], [2.86, 4.72, 42.19], [4.01, 9.61, 42.03], [-3.98, 9.6, 42.02], [0.02, 14.69, 41.87], [0.02, 3.44, 39.96], [-1.67, 5.85, 39.81], [1.7, 5.85, 39.81], [-2.83, 8.47, 39.65], [2.86, 4.44, 37.59], [0.02, 14.42, 37.59], [-1.11, 2.11, 37.59], [1.14, 2.11, 37.59], [-2.83, 8.47, 35.53], [4.01, 5.86, 35.37], [-3.98, 5.85, 35.36], [0.02, 3.44, 35.21], [0.01, 14.68, 33.3], [4.0, 9.61, 33.18], [-3.98, 9.61, 33.18], [2.86, 4.71, 32.99], [-2.81, 8.18, 31.0], [0.01, 3.13, 30.97], [-1.12, 13.35, 30.92], [1.15, 13.35, 30.92], [2.66, 4.58, 28.93], [3.96, 9.47, 28.82], [-3.94, 9.47, 28.82], [0.01, 14.77, 28.69]], "relaxed_positions_A": [[-0.0, 11.94, 7.36], [1.89, 10.95, 7.96], [0.0, 8.6, 7.83], [-0.0, 13.9, 8.32], [-3.79, 5.45, 9.06], [1.9, 10.41, 10.15], [0.0, 9.42, 10.89], [0.0, 14.69, 11.09], [1.9, 12.43, 11.22], [0.0, 11.44, 11.93], [0.0, 8.97, 13.18], [1.89, 7.99, 13.92], [-3.79, 5.74, 14.04], [0.0, 11.0, 14.16], [1.89, 10.02, 14.9], [1.89, 7.54, 16.13], [-3.79, 6.55, 16.87], [0.0, 11.81, 16.99], [1.89, 9.56, 17.12], [0.0, 8.58, 17.85], [-3.79, 6.1, 19.08], [0.0, 12.62, 19.82], [1.89, 10.37, 19.94], [0.0, 8.13, 20.07], [0.0, 14.64, 20.8], [0.0, 12.15, 22.02], [1.9, 11.15, 22.75], [0.0, 8.92, 22.97], [0.0, 14.21, 22.98], [-3.78, 5.72, 23.66], [1.88, 10.75, 24.97], [0.0, 9.94, 25.94], [-1.86, 7.47, 26.05], [-3.81, 5.32, 25.77], [0.0, 12.04, 26.55], [1.89, 4.44, 7.36], [-1.9, 10.95, 7.96], [-3.79, 8.6, 7.83], [1.89, 6.4, 8.32], [3.79, 5.45, 9.06], [-1.89, 10.41, 10.15], [-3.79, 9.42, 10.89], [1.9, 7.19, 11.09], [-1.89, 12.43, 11.22], [1.9, 3.94, 11.93], [-3.79, 8.97, 13.18], [-1.89, 7.99, 13.92], [3.79, 5.74, 14.04], [1.89, 3.5, 14.16], [-1.89, 10.02, 14.9], [-1.89, 7.54, 16.13], [3.79, 6.55, 16.87], [1.89, 4.31, 16.99], [-1.89, 9.56, 17.12], [-3.79, 8.58, 17.85], [3.79, 6.1, 19.08], [1.89, 5.12, 19.82], [-1.89, 10.37, 19.94], [-3.79, 8.13, 20.07], [1.89, 7.14, 20.8], [1.88, 4.65, 22.03], [-1.89, 11.15, 22.75], [-3.77, 8.93, 22.96], [1.88, 6.7, 23.01], [3.78, 5.72, 23.66], [-1.88, 10.75, 24.96], [-3.74, 9.84, 25.9], [0.0, 0.06, 25.82], [3.81, 5.32, 25.77], [1.95, 4.45, 26.65], [-1.9, 4.44, 7.36], [-0.0, 3.45, 7.96], [3.79, 8.6, 7.83], [-1.9, 6.4, 8.32], [0.0, 5.45, 9.06], [0.0, 2.91, 10.15], [3.79, 9.42, 10.89], [-1.89, 7.19, 11.09], [0.0, 4.93, 11.22], [-1.89, 3.94, 11.93], [3.79, 8.97, 13.18], [0.0, 0.49, 13.92], [0.0, 5.74, 14.04], [-1.89, 3.5, 14.16], [0.0, 2.52, 14.9], [0.0, 0.04, 16.13], [0.0, 6.55, 16.87], [-1.89, 4.31, 16.99], [0.0, 2.06, 17.12], [3.79, 8.58, 17.85], [0.0, 6.1, 19.08], [-1.89, 5.12, 19.82], [0.0, 2.87, 19.94], [3.79, 8.13, 20.07], [-1.89, 7.14, 20.8], [-1.88, 4.65, 22.03], [0.0, 3.64, 22.78], [3.78, 8.93, 22.96], [-1.88, 6.7, 23.01], [0.0, 5.68, 23.73], [0.0, 3.21, 25.03], [3.74, 9.84, 25.9], [1.86, 7.47, 26.05], [0.0, 5.23, 25.86], [-1.95, 4.45, 26.65], [0.01, 11.22, 53.06], [3.96, 5.81, 53.02], [-3.94, 5.82, 53.02], [2.85, 8.29, 52.77], [-2.83, 4.43, 50.8], [0.01, 6.89, 50.86], [-1.12, 9.6, 50.9], [1.14, 9.6, 50.9], [2.85, 8.46, 48.78], [-1.68, 5.87, 48.63], [1.7, 5.86, 48.62], [0.01, 10.95, 48.47], [0.01, 7.2, 46.56], [-1.68, 9.62, 46.41], [1.7, 9.61, 46.41], [-2.83, 4.73, 46.24], [2.85, 8.2, 44.19], [0.01, 10.68, 44.19], [-1.12, 13.38, 44.18], [1.14, 13.37, 44.19], [-2.83, 4.73, 42.13], [-1.68, 9.62, 41.97], [1.7, 9.61, 41.96], [0.01, 7.2, 41.81], [0.01, 10.95, 39.9], [4.01, 5.87, 39.75], [-3.99, 5.86, 39.74], [2.85, 8.48, 39.58], [-2.83, 4.45, 37.52], [0.01, 6.93, 37.52], [-1.12, 9.63, 37.52], [1.14, 9.62, 37.53], [2.85, 8.48, 35.47], [-1.68, 5.87, 35.3], [1.7, 5.86, 35.3], [0.01, 10.95, 35.15], [0.01, 7.2, 33.25], [-1.68, 9.62, 33.11], [1.7, 9.62, 33.11], [-2.84, 4.73, 32.91], [2.82, 8.19, 30.91], [0.01, 10.73, 30.86], [-1.1, 5.88, 30.84], [1.12, 5.88, 30.84], [-2.64, 4.6, 28.85], [-1.67, 9.73, 28.71], [1.69, 9.73, 28.71], [0.01, 7.51, 28.59], [0.01, 3.72, 53.06], [-1.73, 5.81, 53.02], [1.74, 5.82, 53.02], [-2.83, 8.29, 52.77], [2.85, 4.43, 50.8], [0.01, 14.39, 50.86], [-1.12, 2.1, 50.9], [1.14, 2.1, 50.9], [-2.83, 8.46, 48.78], [4.01, 5.87, 48.63], [-3.99, 5.86, 48.62], [0.01, 3.45, 48.47], [0.01, 14.7, 46.56], [4.01, 9.62, 46.41], [-3.99, 9.61, 46.41], [2.85, 4.73, 46.24], [-2.83, 8.2, 44.19], [0.01, 3.18, 44.19], [-1.12, 5.88, 44.18], [1.14, 5.87, 44.19], [2.85, 4.73, 42.13], [4.01, 9.62, 41.97], [-3.99, 9.61, 41.96], [0.01, 14.7, 41.81], [0.01, 3.45, 39.9], [-1.68, 5.87, 39.75], [1.7, 5.86, 39.74], [-2.83, 8.48, 39.58], [2.85, 4.45, 37.52], [0.01, 14.43, 37.52], [-1.12, 2.13, 37.52], [1.14, 2.12, 37.53], [-2.83, 8.48, 35.47], [4.01, 5.87, 35.3], [-3.99, 5.86, 35.3], [0.01, 3.45, 35.15], [0.01, 14.71, 33.24], [3.99, 9.62, 33.11], [-3.97, 9.62, 33.11], [2.86, 4.73, 32.91], [-2.8, 8.19, 30.91], [0.01, 3.13, 30.88], [-1.12, 13.38, 30.84], [1.14, 13.38, 30.84], [2.66, 4.6, 28.85], [3.94, 9.49, 28.73], [-3.92, 9.49, 28.73], [0.01, 14.83, 28.63]], "largest_force_eV_per_A": 0.055}, "notes_on_the_results": {"warnings": ["Alone, the slab of CaP has states deep in its gap, as a face that isn't fully reconstructed does. Its bare levels, the dipole and the work may therefore be far from a real surface's.", "The joined cell has next to no gap in r²SCAN, so the offsets depend on how the states there are filled."]}, "run_times": ["structure search with the learned potential PET-MAD and D3 (201 atoms): 239 s on 16 vCPUs (AMD EPYC).", "r²SCAN+rVV10 potentials and edges of a bulk crystal in our DFT code, 2 runs (5 to 12 atoms): 5 to 6 s each on 16 vCPUs (AMD EPYC).", "HSE06 band edges of a bulk crystal in our DFT code (5 atoms): 34 s on 16 vCPUs (AMD EPYC).", "HSE06 band edges of a bulk crystal in our DFT code (12 atoms): 13 s on 16 vCPUs (AMD EPYC).", "r²SCAN+rVV10 relaxation of a slab in our DFT code, 3 runs (96 to 201 atoms): 80 to 581 s each on 16 vCPUs (AMD EPYC).", "r²SCAN+rVV10 single point of a slab in our DFT code (201 atoms): 387 s on 60 vCPUs (AMD EPYC).", "r²SCAN+rVV10 single point of a slab in our DFT code, 2 runs (96 to 105 atoms): 101 to 104 s each on 16 vCPUs (AMD EPYC)."]}